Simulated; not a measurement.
{"property": "nucleation of a metal on a surface: a small cluster, flat against heaped", "metal": "Mn", "atoms": 4, "substrate": "Ag(111)", "series": ["Mn clusters on Ag(111), by the number of atoms", "Clusters of 4 atoms on Ag(111), by the metal", "Clusters of 4 Mn atoms, by the substrate"], "slab": "The slab was cut from the bulk crystal, and its lowest 32 atoms are held. Its cell has 64 atoms.", "method": "Plane-wave PAW DFT, with a dipole correction, a 3×3 k-mesh and 0.15 eV of Gaussian smearing, from which the energies are extrapolated to none. r²SCAN+rVV10 (cutoff 510 eV) chose the structures. RPBE (420 eV) and PBEsol (420 eV) relaxed those again wherever they give a value, with no wider search. Each of these has its own lattice constant. In the DFT code each final energy had a search for lower electronic states with collinear spins, which doesn't try every magnetic order. There is no spin–orbit, zero-point or thermal term, and no vibrations were calculated. The free atom is in each method's lowest state, which needn't be the real atom's.", "search": "The learned potentials PET-MAD-S v1.6.0 and PET-OMat-S v1.0.0 (with D3) relaxed 200 random, grown and altered starts, and any that split or came within 4.3 Å of its periodic image was dropped. r²SCAN+rVV10 at 450 eV on a 2×2 k-mesh shifted off Γ began to relax 10 of their low structures, and went on with 6, of which 4 had the full settings. A potential also chose some of the relaxations' steps, but every structure here ends on DFT's own forces (at most 0.06 eV/Å, or 0.08 in the other relaxed methods).", "definitions": "A cluster is heaped if an atom sits on top of others, or stands over 1.2 Å above one and clearly further from the slab, so an upright one counts. Any other is called flat, and can be tilted, puckered or even three-dimensional. Either may be a saddle. One under which a bond of the slab has parted counts apart, as reacted. Reactions, alloying and defects weren't searched for. But for their difference, the energies are of the lower of flat and heaped, and a positive binding is a gain.", "known_errors": "This method missed our own marks against measurements. In r²SCAN+rVV10, dimers' binding on metals had a median error of 47% (0.09 eV; always guessing the measured median gives 34%), too strong in 6 of 14, with the right sign in 10 of 11 changes over 0.1 eV. Lone atoms' binding, nearly all on metals, had a median error of 26% (0.53 eV; always guessing the measured median gives 15%), too strong in 21 of 26, with the right sign in 48 of 62 changes over 0.1 eV. Whether the flat cluster of six is the lower gave the observed wetting in 50 of 59 pairs, and wrongly said 'wets' in 9 and 'does not wet' in 0, while guessing that metals alone are wetted gets 50. No nitride, silica or passivated face was among these. A search of twice the effort from another seed, on 25 random pairs of this sort, ended over 0.1 eV lower for 8 of 129 structures and as much higher for 1 (by at most 1.2 eV, or 11% of that one's binding against free atoms). It found 6 forms that the first hadn't, and missed 3. With a denser mesh (and a metal one layer thicker) or a wider sheet, the binding per atom of 12 clusters of four against free atoms moved by at most 0.09 eV (2%). Heaped less flat moved by at most 0.11 eV (10% of its mean size), but for one case whose new search missed the lowest heap, by 2.0 eV.", "energies_eV": {"heaped less flat, for the whole cluster (positive if flat is lower)": {"r²SCAN+rVV10": 0.73, "RPBE": 0.36, "PBEsol": 0.63}, "binding per atom, against lone adatoms": {"r²SCAN+rVV10": 0.41, "RPBE": 0.48, "PBEsol": 0.48}, "binding of the last atom, against a lone adatom": {"r²SCAN+rVV10": 0.61, "RPBE": 0.75, "PBEsol": 0.8}, "binding per atom, against free atoms": {"r²SCAN+rVV10": 2.42, "RPBE": 1.89, "PBEsol": 2.79}, "binding against two clusters, of 2 and 2 atoms": {"r²SCAN+rVV10": 1.11, "RPBE": 1.26, "PBEsol": 1.48}}, "agreement_on_the_sign": {"heaped less flat, for the whole cluster (positive if flat is lower)": "all 3 methods agree", "binding per atom, against lone adatoms": "all 3 methods agree"}, "structures_in_r²SCAN+rVV10": {"surface_cell_ang": [[11.53, 0.0], [5.77, 9.99]], "flat": {"shape": "planar", "raised_atoms": 0, "distances_between_neighbours_ang": [2.76, 2.76, 2.77, 2.77, 2.79], "each_atom's_nearest_in_the_slab_ang": ["Ag 2.75, Ag 2.75, Ag 2.78", "Ag 2.75, Ag 2.75, Ag 2.78", "Ag 2.71, Ag 2.71, Ag 2.74", "Ag 2.73, Ag 2.74, Ag 2.74"], "heights_over_the_clean_slab's_highest_atom_but_H_ang": [2.15, 2.15, 2.12, 2.14], "largest_move_of_a_slab_atom_but_H_ang": 0.11, "bader_charge_e": 1.47, "atoms'_Hirshfeld_moments_muB": [4.5, 4.5, -4.7, -4.8], "moment_of_the_cell_muB": -0.7, "work_function_eV": 3.94, "binding_within_the_cluster_lifted_off_and_frozen_eV": 3.36, "binding_of_that_frozen_cluster_to_the_slab_eV": 6.34, "distance_to_its_periodic_image_ang": 7.8, "atoms_from_its_middle_ang": ["Mn 1.39 0.00 0.01", "Mn -1.40 0.00 0.01", "Mn 0.00 2.38 -0.02", "Mn 0.00 -2.39 0.00"], "nearest_slab_atoms_ang": ["Ag 1.51 1.68 -2.16", "Ag -1.51 1.68 -2.16", "Ag 0.00 -0.83 -2.25", "Ag 0.00 4.16 -2.11", "Ag 1.46 -3.37 -2.11", "Ag -1.46 -3.37 -2.11", "Ag 2.90 -0.87 -2.11", "Ag -2.91 -0.87 -2.11"]}, "heaped": {"shape": "three-dimensional", "raised_atoms": 1, "distances_between_neighbours_ang": [2.63, 2.64, 2.73, 2.74, 2.85, 3.02], "each_atom's_nearest_in_the_slab_ang": ["Ag 2.71, Ag 2.72, Ag 2.75", "Ag 2.72, Ag 2.72, Ag 2.75", "Ag 4.42", "Ag 2.73, Ag 2.73, Ag 2.77"], "heights_over_the_clean_slab's_highest_atom_but_H_ang": [2.13, 2.13, 4.25, 2.13], "largest_move_of_a_slab_atom_but_H_ang": 0.09, "bader_charge_e": 1.2, "atoms'_Hirshfeld_moments_muB": [4.6, 4.6, -4.8, -4.6], "moment_of_the_cell_muB": -0.3, "work_function_eV": 3.68, "binding_within_the_cluster_lifted_off_and_frozen_eV": 4.11, "binding_of_that_frozen_cluster_to_the_slab_eV": 4.85, "distance_to_its_periodic_image_ang": 8.5, "atoms_from_its_middle_ang": ["Mn -1.51 -0.67 -0.53", "Mn 1.51 -0.67 -0.53", "Mn 0.00 -0.28 1.59", "Mn 0.00 1.61 -0.53"], "nearest_slab_atoms_ang": ["Ag -2.91 -1.60 -2.66", "Ag 2.91 -1.60 -2.66", "Ag 1.50 0.95 -2.72", "Ag -1.50 0.95 -2.72", "Ag 0.00 -1.60 -2.63", "Ag 0.00 3.43 -2.63"]}}, "lone_adatom": {"binding_against_the_free_atom_eV": {"r²SCAN+rVV10": 2.02, "RPBE": 1.41, "PBEsol": 2.3}, "in_r²SCAN+rVV10": {"each_atom's_nearest_in_the_slab_ang": ["Ag 2.67, Ag 2.67, Ag 2.67"], "heights_over_the_clean_slab's_highest_atom_but_H_ang": [2.03], "largest_move_of_a_slab_atom_but_H_ang": 0.05, "bader_charge_e": 0.56, "atoms'_Hirshfeld_moments_muB": [5.0], "moment_of_the_cell_muB": 5.2, "work_function_eV": 4.0}}, "free_atom's_unpaired_electrons": {"r²SCAN+rVV10": 5.0, "RPBE": 5.0, "PBEsol": 5.0}, "clean_slab_in_r²SCAN+rVV10": {"work_function_eV": 4.53}, "other_runs": "Those of the lone adatom, the clean slab and the other references are in this pair's record of two atoms, and each smaller cluster's in its own.", "run_times": ["search for a cluster's structures on the learned potential PET-MAD-S v1.6.0 (68 atoms): 602 s on 8 vCPUs (AMD EPYC).", "search for a cluster's structures on the learned potential PET-OMat-S v1.0.0 (68 atoms): 265 s on 8 vCPUs (AMD EPYC).", "r²SCAN+rVV10 points of a first look at a cluster (first steps chosen on PET-MAD-S v1.6.0, corrected to them), in the DFT code, 3 runs (68 atoms): 25 to 31 s each on one H100.", "r²SCAN+rVV10 points of a first look at a cluster (first steps chosen on PET-OMat-S v1.0.0, corrected to them), in the DFT code, 7 runs (68 atoms): 21 to 24 s each on one H100.", "r²SCAN+rVV10 points that relax a cluster, with the search for lower states (first steps chosen on PET-OMat-S v1.0.0, corrected to them), in the DFT code, 4 runs (68 atoms): 62 to 86 s each on one H100.", "RPBE points that relax a cluster, with the search for lower states (first steps chosen on PET-OMat-S v1.0.0, corrected to them), in the DFT code, 2 runs (68 atoms): 47 to 53 s each on one H100.", "PBEsol points that relax a cluster, with the search for lower states (first steps chosen on PET-OMat-S v1.0.0, corrected to them), in the DFT code, 2 runs (68 atoms): 42 to 49 s each on one H100.", "r²SCAN+rVV10 single points of a cluster lifted off its slab, with the search for lower states, in the DFT code, 2 runs (4 atoms): 15 to 18 s each on one H100."]}